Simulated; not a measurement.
{"reaction": "ScCl3 + SiHCl → Sc(SiHCl2)Cl2", "what": "Insertion in the gas: SiHCl inserts into the Sc–Cl bond.", "about": "One reaction of two uncharged molecules in the gas. The first is a precursor for atomic layer or chemical vapour deposition, a fragment of one or the product of its earlier exchanges, and the other a co-reactant, etchant, by-product or radical that it may meet. Such reactions run where doses overlap, and are only analogues of those on a surface. The reaction was listed by rule, so the same pair may react faster in another way, and its molecules may never have been made. Each is taken as a monomer, though some, such as BH3 and many of Al's, dimerise. Formulas show which atoms are joined, and no multiple bonds.", "method": {"program": "PySCF 2.15.1, in Gaussian basis sets with density fitting. Elements beyond Kr have scalar-relativistic core potentials, and lighter ones no relativity.", "search": "The learned potential OrbMol-v2 searched each molecule's shapes, conformers and spins. It sought the path from random guesses with the bonds half made, and by drawing the free molecules together, and followed each saddle down on both sides. Isomers of one complex are taken to interconvert freely.", "structures": "The lowest few forms of each molecule and the lowest path's saddles were relaxed in ωB97X-D3(BJ), in def2-TZVP with def2-SVP on C and H. So were that path's intermediates, and the reactants' complex and the deepest one where the potential binds them by over 34 kJ/mol, in one whole spin. That functional also gave the harmonic vibrations (by finite differences), the dipoles, the Mayer bond orders and the Hirshfeld charges, whose free atoms are spherical, spin-restricted Hartree–Fock ones.", "energies": "Single points on those structures in def2-TZVPD, with no counterpoise correction. ωB97M-V is the main method, and each molecule has the spin that is lowest in it. Open shells are unrestricted, and so is a singlet saddle, pair's complex or molecule with a partly filled d shell, where ωB97X-D3(BJ) finds that lower. Those states were tested for stability only in that functional, from which the others start. The d⁰ molecules of Cr, Ru and Os were tested too, unless a doubt says otherwise, but are taken as open shells only where all four functionals prefer that by 8 kJ/mol or more, since exact exchange favours it. Other singlet molecules are restricted and untested. r²SCAN has no exact exchange, and usually puts barriers too low. Spin–orbit coupling is left out, but for the levels of free O, OH and halogen atoms, which are from separate first-order PBE0 runs in our DFT code.", "CCSD(T)": "On restricted Hartree–Fock orbitals with a frozen core, in def2-TZVPP, plus MP2's change on going to def2-QZVPP. It isn't extrapolated to a complete basis. Transition metals' outer s and p shells, and the d shells of Ga to Br and In to I, are correlated in these valence bases with no counterpoise correction, which overbinds their saddles and complexes (by up to 26 kJ/mol, or 39%, in a few tests in MP2).", "thermal_terms": "Ideal gases at 1 bar, of rigid rotors with unscaled harmonic vibrations, each in one conformer. The entropy of modes under about 100 cm⁻¹ is damped by Grimme's formula. All the methods share these terms.", "rates": "Transition-state theory from the free reactants over each saddle, with Eckart's tunnelling. That is in series with their meeting, as hard spheres 5 Å across, and with the products' parting, by detailed balance with such a meeting (or for a single product, with its falling apart at kT/h). They're forward rates, in the limit of high pressure, with any complex in a steady state. An error of 10 kJ/mol changes one eightfold at 300 °C. The shared entropies' error can be tenfold too, and isn't in the spread."}, "known_errors": ["Against measurements on small molecules, ωB97M-V missed three of our five marks. Its reaction enthalpies are off by 7 kJ/mol on average (8%) in 27 cases with no transition metal, which passed, and by 20 (24%) in 14 with one, which missed. Its 16 rates of abstraction are off threefold on average, which passed. Its 12 other rates are off twentyfold, and their changes between like cases by 106%, which missed. The worst are its only two of transition metals: Ti(NMe2)4 with NH3 is ten million times too slow, for no known reason, and Fe(CO)4 with H2, which changes spin, 20,000 times too fast. Its 20 activation energies are off by 7 kJ/mol (42%), which missed. In that order CCSD(T), which lacks that Ti case, is off by 6%, 16%, elevenfold, eightfold and 21%. Four more cases have no calculated rate. Nearly all the rates are of silanes and germanes, and none is of Mo, W, Ru, Rh or Ir, nor of an exchange between centres, a silylation, an addition to an oxo or a transfer of O.", "In 47 random cases with a rate, most of them small, a separate search from other random starts gave one over ten times higher in 1 (2%), by 300,000 times, and over ten times lower in 2.", "DFT refines only the potential's lowest saddle for a stage, unless that fails. "], "molecules": {"ScCl3": {"spin": "singlet", "reacting_bonds": ["Sc–Cl 2.27 Å, order 1.09"], "charges_e": ["Sc +0.70"], "dipole_D": 0.01, "symmetry_number": 6}, "SiHCl": {"spin": "singlet", "dipole_D": 1.05, "symmetry_number": 1}, "Sc(SiHCl2)Cl2": {"spin": "singlet", "reacting_bonds": ["Sc–Si 2.62 Å, order 0.72", "Si–Cl 2.28 Å, order 0.70"], "charges_e": ["Sc +0.49", "Si +0.20"], "dipole_D": 1.93, "symmetry_number": 1}}, "the_parted_bond_in_the_product": "Sc–Cl 2.47 Å, order 0.56", "reaction_enthalpy_at_298_K_kJ_mol": {"ωB97M-V": -123.1, "PW6B95-D3(BJ)": -133.6, "PBE0-D3(BJ)": -143.4, "r²SCAN-D4": -144.4, "CCSD(T)": -126.2, "range": "21.3 kJ/mol, 16% of their mean size", "signs": "agree"}, "of_which_zero_point_kJ_mol": 9.3, "reaction_entropy_at_298_K_J_mol_K": -155.2, "ωB97M-V_reaction_free_energy_at_1_bar_kJ_mol": {"100 °C": -64.5, "200 °C": -48.1, "300 °C": -31.9, "400 °C": -15.8}, "paths": [{"whole_spin": "singlet", "tries": 64, "path": "The lowest found. A lower one may exist.", "stages": [{"no_barrier": "On the potential the free reactants can fall together into the product with no barrier. ωB97X-D3(BJ) single points at 21 places on that approach, from +0 to -168 kJ/mol over those molecules in their lowest spins, show none over 4 kJ/mol, though one between two of them wouldn't show, and that functional and basis tend to bind more than ωB97M-V does."}]}], "rates": {"no_saddle": "The methods enter only by the reaction's free energy, so their agreement says nothing of the rate's error.", "°C": [100, 200, 300, 400], "log10_rate_constant_cm3_per_molecule_and_s": {"hard spheres": [-9.5, -9.4, -9.4, -9.4]}, "ωB97M-V_log10_chance_per_collision": [0.0, 0.0, 0.0, 0.0], "ωB97M-V_limited_at_300_°C_by": "the reactants' meeting, so this is only a ceiling, and the need to line up can make the real rate far lower"}, "doubts": ["A single product has to lose its energy in collisions, so at a reactor's low pressure the rate can be far lower, or the product may fall apart in another way."], "notes_on_the_results": {"doubts": ["In the product the parted bond is only 0.20 Å longer than it was, so some of it remains, as a bridge or as in a σ complex."]}, "run_times": ["search over shapes, conformers and spins, with the learned potential OrbMol-v2, 3 runs (3 to 7 atoms): 12 to 24 s each on 4 vCPUs (AMD EPYC).", "ωB97X-D3(BJ) relaxations and vibrations, and single points in four functionals, in PySCF, 3 runs (4 to 7 atoms): 77 to 294 s each on 8 vCPUs (AMD EPYC).", "ωB97X-D3(BJ) relaxations and vibrations, and single points in four functionals, in PySCF (3 atoms): 33 s on 4 vCPUs (AMD EPYC).", "search for a reaction's path, with the learned potential OrbMol-v2 (7 atoms): 124 s on 16 vCPUs (AMD EPYC).", "ωB97X-D3(BJ) single points along a path, in PySCF (7 atoms): 222 s on 8 vCPUs (AMD EPYC).", "CCSD(T) in a triple-zeta basis, and MP2 in that and a quadruple-zeta one, in PySCF (4 atoms): 182 s on 8 vCPUs (AMD EPYC).", "CCSD(T) in a triple-zeta basis, and MP2 in that and a quadruple-zeta one, in PySCF (3 atoms): 40 s on 4 vCPUs (AMD EPYC).", "search for forms with a further donor on the metal, with the learned potential OrbMol-v2 (7 atoms): 28 s on 8 vCPUs (AMD EPYC).", "CCSD(T) in a triple-zeta basis, and MP2 in that and a quadruple-zeta one, in PySCF (7 atoms): 676 s on 16 vCPUs (AMD EPYC)."]}